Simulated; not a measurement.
{"series": "The 180° wall on (10-10), the zigzag inversion boundary IDB*, in ZnO, on its own relaxed lattice, with a defect at (0.333, 0.667, 0) of the non-polar parent's cell, in a supercell of 216 sites", "what_changes": "the defect", "about": "These values are gathered from the members' own records, and the series may have further members that aren't given here. A pair of members is compared in the methods that have both. The methods disagree on it if two put it in opposite orders, each by more than any stated margin, and it's otherwise too close to tell if one is within that margin. Signs are counted likewise. A percentage is null where the mean size is within the margin. Agreement between methods doesn't show that they're right.", "quantities": [{"quantity": "the defect's binding energy to the wall, in eV", "methods_and_checks": ["Plane-wave PAW DFT at 0 K in the DFT code. The structures are r²SCAN+rVV10's, and the other methods are single points on those, scaled to their own lattices. No measured binding energy was found. In cells of 1.5 to 2.25 times the area, those of 54 cases in wurtzites changed on average by 7% of their mean size (one more took another form), three in PbTiO₃ by 27% and nine in HfO₂ by 23%."], "members": [{"member": "Al in place of Zn, with a charge of +1", "r²SCAN+rVV10": 0.118, "r²SCAN": 0.118, "PBEsol": 0.114, "LDA": 0.118, "HSE06": 0.117}, {"member": "Ga in place of Zn, with a charge of +1", "r²SCAN+rVV10": 0.089, "r²SCAN": 0.089, "PBEsol": 0.086, "LDA": 0.089, "HSE06": 0.088}, {"member": "Li in place of Zn, with a charge of −1", "r²SCAN+rVV10": 0.066, "r²SCAN": 0.066, "PBEsol": 0.06, "LDA": 0.067, "HSE06": 0.071}, {"member": "Mg in place of Zn, neutral", "r²SCAN+rVV10": 0.019, "r²SCAN": 0.017, "PBEsol": 0.014, "LDA": 0.013, "HSE06": 0.015}], "agreement": {"margin": 0.02, "all methods": {"on_each_member's_sign": {"agree": 3, "disagree": 0, "too_close_to_tell": 1}, "on_each_pair's_order": {"agree": 5, "disagree": 0, "too_close_to_tell": 1}}, "r²SCAN against r²SCAN+rVV10": {"on_each_member's_sign": {"agree": 3, "disagree": 0, "too_close_to_tell": 1}, "on_each_pair's_order": {"agree": 6, "disagree": 0}, "mean_difference": -0.0005, "mean_absolute_difference_as_percent_of_the_mean_size": 0.7, "mean_absolute_difference_in_changes_between_members_as_percent_of_their_mean_size": 1.9}, "PBEsol against r²SCAN+rVV10": {"on_each_member's_sign": {"agree": 3, "disagree": 0, "too_close_to_tell": 1}, "on_each_pair's_order": {"agree": 6, "disagree": 0}, "mean_difference": -0.0045, "mean_absolute_difference_as_percent_of_the_mean_size": 6.2, "mean_absolute_difference_in_changes_between_members_as_percent_of_their_mean_size": 3.1}, "LDA against r²SCAN+rVV10": {"on_each_member's_sign": {"agree": 3, "disagree": 0, "too_close_to_tell": 1}, "on_each_pair's_order": {"agree": 6, "disagree": 0}, "mean_difference": -0.00125, "mean_absolute_difference_as_percent_of_the_mean_size": 2.4, "mean_absolute_difference_in_changes_between_members_as_percent_of_their_mean_size": 6.6}, "HSE06 against r²SCAN+rVV10": {"on_each_member's_sign": {"agree": 3, "disagree": 0, "too_close_to_tell": 1}, "on_each_pair's_order": {"agree": 5, "disagree": 0, "too_close_to_tell": 1}, "mean_difference": -0.00025, "mean_absolute_difference_as_percent_of_the_mean_size": 3.8, "mean_absolute_difference_in_changes_between_members_as_percent_of_their_mean_size": 8.4}}}, {"quantity": "the barrier of the step through the defect, as the mean of its two directions, less the clean wall's, in eV", "methods_and_checks": ["Plane-wave PAW DFT at 0 K in the DFT code. The structures are r²SCAN+rVV10's, and the other methods are single points on those, scaled to their own lattices. These barriers are for a periodic cell, and none has been checked against a measurement. In AlN eight defects' effects on one changed by 100% of their mean size, on average, in a cell of twice the area. The wall was held flat, so that all the rows of atoms in one plane reverse together. A wall that moves row by row meets lower barriers."], "members": [{"member": "Al in place of Zn, with a charge of +1", "r²SCAN+rVV10": 0.042, "r²SCAN": 0.043, "PBEsol": -0.055, "LDA": -0.079, "HSE06": 0.043}, {"member": "Ga in place of Zn, with a charge of +1", "r²SCAN+rVV10": -0.014, "r²SCAN": -0.008, "PBEsol": -0.061, "LDA": -0.079, "HSE06": 0.009}, {"member": "Li in place of Zn, with a charge of −1", "r²SCAN+rVV10": -0.045, "r²SCAN": -0.043, "PBEsol": -0.036, "LDA": -0.062, "HSE06": -0.05}, {"member": "Mg in place of Zn, neutral", "r²SCAN+rVV10": 0.021, "r²SCAN": 0.021, "PBEsol": 0.019, "LDA": 0.017, "HSE06": 0.017}], "agreement": {"margin": 0.02, "all methods": {"on_each_member's_sign": {"agree": 1, "disagree": 1, "too_close_to_tell": 2}, "on_each_pair's_order": {"agree": 1, "disagree": 2, "too_close_to_tell": 3}}, "r²SCAN against r²SCAN+rVV10": {"on_each_member's_sign": {"agree": 3, "disagree": 0, "too_close_to_tell": 1}, "on_each_pair's_order": {"agree": 6, "disagree": 0}, "mean_difference": 0.00225, "mean_absolute_difference_as_percent_of_the_mean_size": 7.4, "mean_absolute_difference_in_changes_between_members_as_percent_of_their_mean_size": 6.4}, "PBEsol against r²SCAN+rVV10": {"on_each_member's_sign": {"agree": 1, "disagree": 1, "too_close_to_tell": 2}, "on_each_pair's_order": {"agree": 2, "disagree": 2, "too_close_to_tell": 2}, "mean_difference": -0.0343, "mean_absolute_difference_as_percent_of_the_mean_size": 127.0, "mean_absolute_difference_in_changes_between_members_as_percent_of_their_mean_size": 122.6}, "LDA against r²SCAN+rVV10": {"on_each_member's_sign": {"agree": 1, "disagree": 1, "too_close_to_tell": 2}, "on_each_pair's_order": {"agree": 2, "disagree": 1, "too_close_to_tell": 3}, "mean_difference": -0.0517, "mean_absolute_difference_as_percent_of_the_mean_size": 169.7, "mean_absolute_difference_in_changes_between_members_as_percent_of_their_mean_size": 134.8}, "HSE06 against r²SCAN+rVV10": {"on_each_member's_sign": {"agree": 2, "disagree": 0, "too_close_to_tell": 2}, "on_each_pair's_order": {"agree": 5, "disagree": 0, "too_close_to_tell": 1}, "mean_difference": 0.00375, "mean_absolute_difference_as_percent_of_the_mean_size": 27.0, "mean_absolute_difference_in_changes_between_members_as_percent_of_their_mean_size": 30.1}}}, {"quantity": "the highest climb to pass the defect, in the harder direction, less the clean wall's barrier, in eV", "methods_and_checks": ["Plane-wave PAW DFT at 0 K in the DFT code. The structures are r²SCAN+rVV10's, and the other methods are single points on those, scaled to their own lattices. These barriers are for a periodic cell, and none has been checked against a measurement. In AlN eight defects' effects on one changed by 100% of their mean size, on average, in a cell of twice the area. The wall was held flat, so that all the rows of atoms in one plane reverse together. A wall that moves row by row meets lower barriers."], "members": [{"member": "Al in place of Zn, with a charge of +1", "r²SCAN+rVV10": 0.122, "r²SCAN": 0.122, "PBEsol": 0.115, "LDA": 0.119, "HSE06": 0.121}, {"member": "Ga in place of Zn, with a charge of +1", "r²SCAN+rVV10": 0.107, "r²SCAN": 0.105, "PBEsol": 0.1, "LDA": 0.104, "HSE06": 0.104}, {"member": "Li in place of Zn, with a charge of −1", "r²SCAN+rVV10": 0.076, "r²SCAN": 0.077, "PBEsol": 0.065, "LDA": 0.076, "HSE06": 0.081}, {"member": "Mg in place of Zn, neutral", "r²SCAN+rVV10": 0.027, "r²SCAN": 0.027, "PBEsol": 0.022, "LDA": 0.017, "HSE06": 0.022}], "agreement": {"margin": 0.02, "all methods": {"on_each_member's_sign": {"agree": 3, "disagree": 0, "too_close_to_tell": 1}, "on_each_pair's_order": {"agree": 5, "disagree": 0, "too_close_to_tell": 1}}, "r²SCAN against r²SCAN+rVV10": {"on_each_member's_sign": {"agree": 4, "disagree": 0}, "on_each_pair's_order": {"agree": 5, "disagree": 0, "too_close_to_tell": 1}, "mean_difference": -0.00025, "mean_absolute_difference_as_percent_of_the_mean_size": 0.9, "mean_absolute_difference_in_changes_between_members_as_percent_of_their_mean_size": 2.8}, "PBEsol against r²SCAN+rVV10": {"on_each_member's_sign": {"agree": 4, "disagree": 0}, "on_each_pair's_order": {"agree": 5, "disagree": 0, "too_close_to_tell": 1}, "mean_difference": -0.0075, "mean_absolute_difference_as_percent_of_the_mean_size": 9.0, "mean_absolute_difference_in_changes_between_members_as_percent_of_their_mean_size": 5.7}, "LDA against r²SCAN+rVV10": {"on_each_member's_sign": {"agree": 3, "disagree": 0, "too_close_to_tell": 1}, "on_each_pair's_order": {"agree": 5, "disagree": 0, "too_close_to_tell": 1}, "mean_difference": -0.004, "mean_absolute_difference_as_percent_of_the_mean_size": 4.8, "mean_absolute_difference_in_changes_between_members_as_percent_of_their_mean_size": 9.5}, "HSE06 against r²SCAN+rVV10": {"on_each_member's_sign": {"agree": 4, "disagree": 0}, "on_each_pair's_order": {"agree": 5, "disagree": 0, "too_close_to_tell": 1}, "mean_difference": -0.001, "mean_absolute_difference_as_percent_of_the_mean_size": 4.2, "mean_absolute_difference_in_changes_between_members_as_percent_of_their_mean_size": 10.1}}}]}